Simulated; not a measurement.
{"material": "P2₁3 CoSi(111) on P4₁2₁2 MgAs₄(100)", "family": "metals on semiconductors and insulators", "design": {"substrate": "MgAs4", "film": "CoSi", "fit": 1}, "method": "One abrupt interface between two stoichiometric slabs in vacuum, at 0 K, with the film strained to the substrate. Indices are on the axes of each space group's standard setting. Each crystal was relaxed beforehand in r²SCAN+rVV10 in VASP. The learned potential PET-MAD ranked its faces and endings, and with D3 chose the arrangement, and but for magnetic metals and some other magnets set the film's thinning and inner displacements and each slab's far face, which DFT holds as they are. r²SCAN+rVV10 in our DFT code (PAW, 480 eV, dipole correction) relaxed up to 6 Å on each side of the interface, and the same atoms of each slab alone, for up to three pairs of endings. The values are those of the pair with the highest work of separation less the cost of its two cuts, which is the potential's less what the bare slabs gain in DFT. Band edges are those of the unstrained bulk crystals in HSE06, plus any spin–orbit shift from r²SCAN in VASP, lined up by the atoms' potentials in each slab's middle, and followed to the interface along any field there.", "check_against_measurements": {"summary": "The barriers were compared with published measurements on 249 pairs, whatever face was measured and with a pair's two barriers related by its measured gap, and were 0.45 eV off for electrons and 0.53 for holes (root mean square), with the largest misses on wide gaps. Their differences between two substrates under one metal beat predicting none, though for electrons only narrowly without the gaps of over 5 eV, but those between two metals on one substrate didn't: they were 0.44 eV off against 0.38, though 70% of those measured at 0.2 eV or more had the right sign. The works were compared with those of 62 pairs, mostly from liquid drops on ceramics or glass and then raised by 28% (the median by which the solid metals' calculated surface energies exceed their liquids' measured surface tensions), and were 0.76 J/m² too high on average, most of all on nitrides, SiC and diamond, and their differences were worse than predicting none (1.04 against 0.54 J/m²). The dipole is unchecked. Where two metals' barriers were calculated to differ by 0.65 eV or more, the measured difference was typically a third of that, so a ranking of metals is the calculation's, and may not hold in real contacts. The 25 electron barriers that were calculated at 0.6 eV or less, with 1.5 eV or more for holes, were 0.5 eV too low on average. About a fifth of the library was added after this comparison: most of its magnets, ordered alloys and semimetals, every crystal of over 24 atoms, and those with Pr, Nd or a noble gas. Eleven electron barriers with those metals, seven of them Cr's, were then 0.77 eV off, or 0.43 without Cr on BN, which was 2.2 eV too low. Three more were stopped unfinished.", "properties": {"electron barrier": {"bar": "missed, with an error in a change of substrate of 0.63 eV, against a bar of 0.40 and 1.31 for predicting no change", "least_change_taken_as_resolved": "0.65 eV"}, "hole barrier": {"bar": "missed, with an error in a change of substrate of 0.80 eV, against a bar of 0.40 and 1.71 for predicting no change", "least_change_taken_as_resolved": "0.8 eV"}}, "failed": {"a barrier's change between two metals on one substrate": "an error of 0.44 eV, against a bar of 0.40 and 0.38 for predicting no change", "work of separation": "an error in a change of 1.04 J/m², against a bar of 0.45 and 0.54 for predicting no change"}}, "known_limit": "Against measurements of liquid metals on crystals with a gap, this method's works of separation did worse than predicting no change. They are those of ideal, clean faces, and can be many times the measured ones, above all on diamond, SiC and nitrides.", "warnings": ["Nothing tests how far the two crystals would react in time, or whether this interface could be grown. Other faces, endings or oxygen contents can give very different values."], "caution": "Some of these results are doubtful; see the notes after them.", "substrate": {"formula": "MgAs4", "space_group": "P4_12_12", "lattice_lengths_A": [5.401, 5.401, 15.846], "face": "(100)", "cells_in_the_ending": 1, "outer_planes_before_relaxing": "Mg, As at 0.9 Å, As₂ at 1.5 Å, As at 2.0 Å (the cut goes through a plane of As₃, and leaves it partly filled, with As)", "on_the_relaxed_bare_face": "each element's outermost atom lies at a depth of 0.0 Å for As and 0.2 Å for Mg", "hse06_gap_eV": 1.4, "r2scan_rvv10_gap_without_spin_orbit_coupling_eV": 1.08, "spin_orbit_coupling_included": true, "bare_ionisation_energy_eV": 4.85, "bare_electron_affinity_eV": 3.45}, "film": {"formula": "CoSi", "space_group": "P2_13", "lattice_lengths_A": [4.376, 4.376, 4.376], "face": "(111)", "cells_in_the_ending": 1, "outer_planes_before_relaxing": "Co₃, Si₃ at 0.8 Å, CoSi at 1.6 Å, Co₃ at 2.5 Å", "on_the_relaxed_bare_face": "each element's outermost atom lies at a depth of 0.0 Å for Co and 0.4 Å for Si", "note": "The lattice lengths are the unstrained crystal's, and the bare levels the strained film's.", "bare_work_function_eV": 4.87}, "fit": "5 cells of CoSi(111) on 2 of MgAs₄(100), with [1-21] along [010], in 171.1 Å² and 380 atoms; the film is strained by +2.4% and +0.8% in the plane and −0.9% along its normal", "values": {"electron_barrier_eV": 0.76, "hole_barrier_eV": 0.65, "work_of_separation_J_per_m2": 1.93, "shortest_distance_across_A": 2.21, "interface_dipole_eV": 0.66}, "standard_errors": {"work_of_separation_J_per_m2": 0.06, "electron_barrier_eV": 0.02, "hole_barrier_eV": 0.02, "interface_dipole_eV": 0.12, "shortest_distance_across_A": 0.01}, "definitions": {"electron_barrier_eV": "The substrate's conduction edge less the Fermi level.", "hole_barrier_eV": "The Fermi level less the substrate's valence edge.", "work_of_separation_J_per_m2": "The energy to part the interface into two relaxed slabs, with the film still strained.", "shortest_distance_across_A": "The shortest distance between an atom of the substrate and one of the film.", "interface_dipole_eV": "How far joining raises the film's levels against the substrate's, from where a common vacuum level puts them.", "standard_errors": "Rough allowances for tied endings, a field in a slab, charge in r²SCAN's bands or a semimetal's gap on the k-mesh. They aren't statistical, and leave out the method's own error."}, "search": ["the learned potential PET-MAD, with D3's dispersion, relaxed 128 placings of 4 pairs of endings, and has a work of separation of 2.22 J/m² for this one", "MgAs₄ ends, before relaxing and in one cell of its face, in Mg, As at 0.9 Å, As₂ at 1.5 Å, As at 2.0 Å (the cut goes through a plane of As₃, and leaves it partly filled, with As)", "CoSi ends, before relaxing and in one cell of its face, in Co₃, Si₃ at 0.8 Å, CoSi at 1.6 Å, Co₃ at 2.5 Å", "CoSi is chiral, and the search may have laid it in either hand"], "other_endings": ["in the same DFT with CoSi ending in Si, Co₃ at 0.8 Å, Si₃ at 1.6 Å, CoSi at 2.4 Å, which ranks 0.01 J/m² behind: electron barrier 0.71 eV, hole barrier 0.69 eV, dipole +0.91 eV and work of separation 1.81 J/m², with a bare work function of 5.08 eV for CoSi and Co–As nearest across (its joined cell's furthest atom, of As, moved 2.90 Å; less sure, for a rearranged joined cell and the start of a reaction or of mixing)", "in the same DFT with MgAs₄ ending in Mg, As at 1.1 Å, As at 1.5 Å, As at 2.0 Å (the cut goes through a plane of As₂, and leaves it partly filled, with As), which ranks 0.44 J/m² behind: electron barrier 0.66 eV, hole barrier 0.75 eV, dipole +0.48 eV and work of separation 1.44 J/m², with a bare ionisation energy of 5.14 eV for MgAs₄ and Co–As nearest across (its joined cell's furthest atom, of As, moved 2.45 Å; less sure, for a field in a slab, states deep in a bare slab's gap, a rearranged joined cell and the start of a reaction or of mixing)", "another pair of endings ties with the first, in this ranking or in the potential's alone, so its values could have come first"], "bonding": "shortest distance across 2.21 Å (Co–As, the film's atom first); contacts within 1.17 times their covalent radii and 0.7 Å of both atoms' shortest: Co–As 12.3 per nm² at 2.21–2.58 Å, Si–As 1.2 per nm² at 2.45–2.63 Å, Co–Mg 5.8 per nm² at 2.64–2.97 Å, Si–Mg 1.8 per nm² at 2.74–2.82 Å", "structure": {"cell_A": [[-10.801, 0.0, 0.0], [-5.401, -15.846, 0.0], [0.0, 0.0, 50.4]], "symbols": "Mg As As As As Mg As As As As As As As As Mg Mg As As As As As As As As Mg Mg As As As As As As As As Mg Mg As As As As As As As As Mg Mg As As As As As As As As Mg Mg As As As As As As As As Mg Mg As As As As As As As As Mg Mg As As As As As As As As Mg As As As As Mg Mg As As As As Mg As As As As As As As As Mg Mg As As As As As As As As Mg Mg As As As As As As As As Mg Mg As As As As As As As As Mg Mg As As As As As As As As Mg Mg As As As As As As As As Mg Mg As As As As As As As As Mg Mg As As As As As As As As Mg As As As As Mg Si Co Si Si Si Co Co Co Si Co Si Si Si Co Co Co Si Co Si Si Si Co Co Co Si Co Si Si Si Co Co Co Si Co Si Si Si Co Co Co Si Co Si Si Si Co Co Co Si Co Si Si Si Co Co Co Si Co Si Si Si Co Co Co Si Co Si Si Si Co Co Co Si Co Si Si Si Co Co Co Si Co Si Si Si Co Co Co Si Co Si Si Si Co Co Co Si Co Si Si Si Co Co Co Si Co Si Si Si Co Co Co Si Co Si Si Si Co Co Co Si Co Si Si Si Co Co Co Si Co Si Si Si Co Co Co Si Co Si Si Si Co Co Co Si Co Si Si Si Co Co Co Si Co Si Si Si Co Co Co Si Co Si Si Si Co Co Co Si Co Si Si Si Co Co Co Si Co Si Si Si Co Co Co Si Co Si Si Si Co Co Co Si Co Si Si Si Co Co Co", "substrate_atoms": 180, "positions_from_the_learned_potential_A": [[-9.09, -4.25, 6.94], [-7.64, -2.04, 6.74], [-10.45, -15.63, 7.98], [-7.94, -6.46, 7.46], [-5.99, -3.36, 7.94], [-9.63, -7.77, 9.0], [-8.38, -0.87, 8.74], [-5.54, -13.68, 9.11], [-7.32, -4.95, 9.28], [-5.91, -9.89, 9.42], [-10.32, -2.04, 9.72], [-8.95, -12.55, 9.96], [-10.73, -5.83, 10.36], [-7.63, -8.68, 10.63], [-6.48, -15.8, 10.71], [-9.12, -3.95, 11.35], [-10.42, -11.1, 11.33], [-8.0, -13.87, 11.77], [-6.34, -7.17, 12.07], [-7.54, -1.96, 12.22], [-8.64, -9.9, 12.46], [-9.86, -15.1, 12.7], [-8.22, -5.94, 12.88], [-5.76, -3.22, 13.28], [-7.03, -11.88, 13.4], [-9.73, -7.92, 13.97], [-8.46, -0.75, 14.09], [-5.52, -13.87, 14.5], [-7.15, -4.71, 14.68], [-5.94, -9.9, 14.92], [-10.26, -1.98, 15.16], [-9.05, -12.63, 15.4], [-10.68, -5.94, 15.58], [-7.74, -8.67, 15.98], [-1.07, 0.0, 16.11], [-9.17, -3.96, 16.67], [-10.44, -11.14, 16.79], [-7.98, -13.86, 17.2], [-6.35, -7.18, 17.38], [-7.56, -1.98, 17.62], [-8.64, -9.9, 17.86], [-9.86, -15.1, 18.1], [-8.22, -5.94, 18.28], [-5.76, -3.22, 18.69], [-7.03, -11.88, 18.81], [-9.73, -7.92, 19.37], [-8.46, -0.75, 19.49], [-5.52, -13.87, 19.9], [-7.15, -4.71, 20.08], [-5.94, -9.9, 20.32], [-10.26, -1.98, 20.56], [-9.05, -12.63, 20.8], [-10.68, -5.94, 20.98], [-7.74, -8.67, 21.39], [-1.07, 0.0, 21.51], [-9.17, -3.96, 22.07], [-10.44, -11.14, 22.19], [-7.98, -13.86, 22.6], [-6.35, -7.18, 22.78], [-7.56, -1.98, 23.02], [-8.64, -9.9, 23.26], [-9.86, -15.1, 23.5], [-8.22, -5.94, 23.68], [-5.76, -3.22, 24.09], [-7.03, -11.88, 24.21], [-9.73, -7.92, 24.77], [-8.46, -0.75, 24.89], [-5.52, -13.87, 25.3], [-7.15, -4.71, 25.48], [-5.95, -9.88, 25.72], [-10.32, -1.91, 25.91], [-9.09, -12.51, 26.17], [-10.78, -6.1, 26.43], [-7.68, -8.62, 26.9], [-6.54, -15.81, 26.76], [-9.4, -4.05, 27.11], [-10.59, -11.13, 27.62], [-7.85, -13.69, 27.92], [-6.49, -6.98, 28.37], [-7.44, -2.85, 28.21], [-8.61, -10.09, 28.66], [-9.77, -15.05, 28.53], [-9.81, -8.79, 30.35], [-5.75, -3.6, 29.87], [-7.82, -12.01, 30.45], [-8.83, -1.63, 29.72], [-4.62, -12.17, 30.36], [-8.15, -5.7, 30.98], [-10.72, -2.92, 30.39], [-6.03, -14.95, 30.45], [-3.69, -4.25, 6.94], [-2.24, -2.04, 6.74], [-15.85, -15.63, 7.98], [-2.54, -6.46, 7.46], [-11.39, -3.36, 7.94], [-4.23, -7.77, 9.0], [-2.98, -0.87, 8.74], [-10.94, -13.68, 9.11], [-1.92, -4.95, 9.28], [-11.31, -9.89, 9.42], [-4.92, -2.04, 9.72], [-14.35, -12.55, 9.96], [-5.33, -5.83, 10.36], [-13.03, -8.68, 10.63], [-11.88, -15.8, 10.71], [-3.72, -3.95, 11.35], [-5.02, -11.1, 11.33], [-13.4, -13.87, 11.77], [-11.74, -7.17, 12.07], [-2.14, -1.96, 12.22], [-14.04, -9.9, 12.46], [-15.26, -15.1, 12.7], [-2.82, -5.94, 12.88], [-11.16, -3.22, 13.28], [-12.44, -11.88, 13.4], [-4.33, -7.92, 13.97], [-3.06, -0.75, 14.09], [-10.92, -13.87, 14.5], [-1.75, -4.71, 14.68], [-11.34, -9.9, 14.92], [-4.86, -1.98, 15.16], [-14.45, -12.63, 15.4], [-5.28, -5.94, 15.58], [-13.14, -8.67, 15.98], [-6.47, 0.0, 16.11], [-3.77, -3.96, 16.67], [-5.04, -11.14, 16.79], [-13.38, -13.86, 17.2], [-11.75, -7.18, 17.38], [-2.16, -1.98, 17.62], [-14.04, -9.9, 17.86], [-15.26, -15.1, 18.1], [-2.82, -5.94, 18.28], [-11.16, -3.22, 18.69], [-12.44, -11.88, 18.81], [-4.33, -7.92, 19.37], [-3.06, -0.75, 19.49], [-10.92, -13.87, 19.9], [-1.75, -4.71, 20.08], [-11.34, -9.9, 20.32], [-4.86, -1.98, 20.56], [-14.45, -12.63, 20.8], [-5.28, -5.94, 20.98], [-13.14, -8.67, 21.39], [-6.47, 0.0, 21.51], [-3.77, -3.96, 22.07], [-5.04, -11.14, 22.19], [-13.38, -13.86, 22.6], [-11.75, -7.18, 22.78], [-2.16, -1.98, 23.02], [-14.04, -9.9, 23.26], [-15.26, -15.1, 23.5], [-2.82, -5.94, 23.68], [-11.16, -3.22, 24.09], [-12.44, -11.88, 24.21], [-4.33, -7.92, 24.77], [-3.06, -0.75, 24.89], [-10.92, -13.87, 25.3], [-1.75, -4.71, 25.48], [-11.47, -9.81, 25.8], [-4.86, -2.0, 25.95], [-14.44, -12.65, 26.31], [-5.32, -5.99, 26.46], [-13.24, -8.46, 26.87], [-6.46, -0.1, 26.85], [-4.1, -3.92, 27.67], [-5.11, -11.13, 27.65], [-13.33, -14.04, 28.08], [-11.85, -7.08, 28.41], [-2.5, -1.76, 28.22], [-3.32, -9.73, 28.74], [-15.21, -15.57, 28.5], [-4.42, -7.61, 29.71], [-11.91, -3.65, 28.49], [-12.49, -11.8, 29.86], [-3.04, -0.37, 30.23], [-10.22, -13.41, 30.3], [-2.7, -5.36, 29.53], [-5.95, -1.17, 30.44], [-13.47, -14.92, 30.73], [-6.25, -15.18, 43.66], [-9.85, -2.48, 43.19], [-1.12, -3.08, 42.7], [-9.33, -0.38, 42.69], [-8.32, -4.0, 42.7], [-7.62, -14.44, 41.94], [-4.96, -14.32, 41.94], [-0.78, -0.87, 41.93], [-9.85, -2.48, 41.07], [-2.65, -2.48, 40.89], [-15.58, -15.76, 40.17], [-2.1, -0.31, 40.17], [-6.47, -13.55, 40.18], [-11.28, -1.8, 39.42], [-8.56, -1.56, 39.42], [-9.71, -4.08, 39.42], [-2.65, -2.49, 38.62], [-6.25, -15.15, 38.39], [-8.39, -3.08, 37.69], [-11.09, -3.47, 37.69], [-10.08, -0.88, 37.69], [-14.88, -14.48, 36.97], [-1.35, -1.58, 36.96], [-7.91, -13.58, 36.95], [-6.26, -15.15, 36.15], [-9.84, -2.49, 35.92], [-1.17, -3.09, 35.17], [-9.29, -0.31, 35.22], [-8.27, -4.07, 35.18], [-7.68, -14.46, 34.48], [-4.95, -14.25, 34.53], [-0.71, -0.91, 34.53], [-9.78, -2.48, 33.69], [-13.43, -15.12, 33.45], [-15.49, -15.73, 32.7], [-2.09, -0.36, 32.76], [-6.56, -13.5, 32.71], [-11.21, -1.73, 32.19], [-8.42, -1.56, 32.01], [-9.73, -4.1, 32.06], [-11.65, -12.01, 43.66], [-9.85, -15.15, 43.19], [-11.92, -15.75, 42.7], [-9.33, -13.05, 42.69], [-2.92, -0.83, 42.7], [-13.02, -11.28, 41.94], [-10.36, -11.15, 41.94], [-11.58, -13.55, 41.93], [-9.85, -15.16, 41.07], [-13.45, -15.15, 40.89], [-10.18, -12.59, 40.17], [-12.9, -12.98, 40.17], [-11.88, -10.39, 40.18], [-11.28, -14.48, 39.42], [-8.56, -14.24, 39.42], [-4.31, -0.91, 39.42], [-13.45, -15.16, 38.62], [-11.65, -11.98, 38.39], [-8.39, -15.75, 37.69], [-5.69, -0.3, 37.69], [-10.08, -13.55, 37.69], [-9.47, -11.3, 36.96], [-12.15, -14.23, 36.97], [-13.32, -10.4, 36.95], [-11.66, -11.96, 36.14], [-9.85, -15.15, 35.92], [-11.98, -15.73, 35.23], [-9.29, -12.97, 35.21], [-2.88, -0.91, 35.21], [-13.07, -11.28, 34.47], [-10.35, -11.06, 34.51], [-11.53, -13.56, 34.52], [-9.83, -15.16, 33.68], [-8.06, -11.94, 33.39], [-10.15, -12.5, 32.75], [-12.9, -13.01, 32.7], [-11.99, -10.38, 32.53], [-11.22, -14.37, 32.12], [-8.56, -14.29, 32.0], [-4.32, -0.94, 32.07], [-11.65, -5.67, 43.66], [-9.85, -8.82, 43.19], [-11.92, -9.41, 42.7], [-9.33, -6.72, 42.69], [-8.32, -10.33, 42.7], [-2.22, -4.94, 41.94], [-10.36, -4.81, 41.94], [-11.58, -7.21, 41.93], [-9.85, -8.82, 41.07], [-13.45, -8.81, 40.89], [-10.18, -6.25, 40.17], [-12.9, -6.65, 40.17], [-11.88, -4.05, 40.18], [-11.28, -8.14, 39.42], [-8.56, -7.9, 39.42], [-9.71, -10.41, 39.42], [-13.45, -8.82, 38.62], [-11.65, -5.64, 38.39], [-8.39, -9.41, 37.69], [-11.09, -9.81, 37.69], [-10.08, -7.22, 37.69], [-9.47, -4.97, 36.95], [-12.16, -7.91, 36.94], [-2.52, -4.08, 36.94], [-11.66, -5.66, 36.12], [-9.85, -8.8, 35.93], [-12.0, -9.4, 35.16], [-9.29, -6.65, 35.18], [-8.28, -10.37, 35.19], [-2.27, -4.98, 34.44], [-10.36, -4.76, 34.48], [-11.55, -7.25, 34.47], [-9.84, -8.82, 33.71], [-8.05, -5.65, 33.41], [-10.23, -6.23, 32.67], [-12.91, -6.79, 32.54], [-11.94, -4.08, 32.62], [-11.2, -8.17, 32.08], [-8.59, -7.9, 32.03], [-9.78, -10.34, 32.08], [-6.25, -8.84, 43.66], [-4.45, -11.99, 43.19], [-6.52, -12.58, 42.7], [-3.93, -9.88, 42.69], [-13.72, -13.5, 42.7], [-7.62, -8.11, 41.94], [-4.96, -7.98, 41.94], [-6.18, -10.38, 41.93], [-4.45, -11.99, 41.07], [-8.05, -11.98, 40.89], [-4.78, -9.42, 40.17], [-7.5, -9.82, 40.17], [-6.47, -7.22, 40.18], [-5.88, -11.31, 39.42], [-13.96, -11.07, 39.42], [-15.11, -13.58, 39.42], [-8.05, -11.99, 38.62], [-6.25, -8.81, 38.39], [-13.79, -12.58, 37.69], [-5.69, -12.98, 37.69], [-4.68, -10.38, 37.69], [-4.07, -8.13, 36.94], [-6.76, -11.07, 36.96], [-7.91, -7.24, 36.95], [-6.24, -8.81, 36.12], [-4.45, -11.97, 35.95], [-6.6, -12.56, 35.2], [-3.89, -9.8, 35.16], [-13.68, -13.55, 35.22], [-7.66, -8.12, 34.46], [-4.96, -7.93, 34.43], [-6.15, -10.4, 34.48], [-4.46, -11.98, 33.75], [-13.47, -8.85, 33.35], [-4.75, -9.41, 32.55], [-7.47, -9.85, 32.55], [-6.52, -7.24, 32.57], [-5.82, -11.32, 32.1], [-14.03, -11.23, 32.02], [-15.22, -13.56, 32.15], [-6.25, -2.5, 43.66], [-4.45, -5.65, 43.19], [-6.52, -6.24, 42.7], [-3.93, -3.55, 42.69], [-2.92, -7.17, 42.7], [-7.62, -1.77, 41.94], [-4.96, -1.64, 41.94], [-6.18, -4.04, 41.93], [-4.45, -5.65, 41.07], [-8.05, -5.65, 40.89], [-4.78, -3.08, 40.17], [-7.5, -3.48, 40.17], [-6.47, -0.88, 40.18], [-5.88, -4.97, 39.42], [-3.16, -4.73, 39.42], [-4.31, -7.24, 39.42], [-8.05, -5.66, 38.62], [-6.25, -2.47, 38.39], [-2.99, -6.24, 37.69], [-5.69, -6.64, 37.69], [-4.68, -4.05, 37.69], [-4.08, -1.81, 36.95], [-6.75, -4.74, 36.93], [-7.91, -0.91, 36.96], [-6.23, -2.5, 36.12], [-4.45, -5.65, 35.86], [-6.57, -6.24, 35.16], [-3.88, -3.5, 35.16], [-2.9, -7.23, 35.14], [-7.65, -1.78, 34.48], [-4.94, -1.59, 34.46], [-6.11, -4.08, 34.43], [-4.47, -5.67, 33.53], [-2.62, -2.51, 33.41], [-4.62, -3.15, 32.6], [-7.49, -3.49, 32.66], [-6.45, -0.77, 32.81], [-5.94, -4.87, 31.87], [-3.06, -4.92, 31.9], [-4.42, -7.31, 31.96]], "relaxed_positions_A": [[-9.09, -4.25, 6.94], [-7.64, -2.04, 6.74], [-10.45, -15.63, 7.98], [-7.94, -6.46, 7.46], [-5.99, -3.36, 7.94], [-9.63, -7.77, 9.0], [-8.38, -0.87, 8.74], [-5.54, -13.68, 9.11], [-7.32, -4.95, 9.28], [-5.91, -9.89, 9.42], [-10.32, -2.04, 9.72], [-8.95, -12.55, 9.96], [-10.73, -5.83, 10.36], [-7.63, -8.68, 10.63], [-6.48, -15.8, 10.71], [-9.12, -3.95, 11.35], [-10.42, -11.1, 11.33], [-8.0, -13.87, 11.77], [-6.34, -7.17, 12.07], [-7.54, -1.96, 12.22], [-8.64, -9.9, 12.46], [-9.86, -15.1, 12.7], [-8.22, -5.94, 12.88], [-5.76, -3.22, 13.28], [-7.03, -11.88, 13.4], [-9.73, -7.92, 13.97], [-8.46, -0.75, 14.09], [-5.52, -13.87, 14.5], [-7.15, -4.71, 14.68], [-5.94, -9.9, 14.92], [-10.26, -1.98, 15.16], [-9.05, -12.63, 15.4], [-10.68, -5.94, 15.58], [-7.74, -8.67, 15.98], [-1.07, 0.0, 16.11], [-9.17, -3.96, 16.67], [-10.44, -11.14, 16.79], [-7.98, -13.86, 17.2], [-6.35, -7.18, 17.38], [-7.56, -1.98, 17.62], [-8.64, -9.9, 17.86], [-9.86, -15.1, 18.1], [-8.22, -5.94, 18.28], [-5.76, -3.22, 18.69], [-7.03, -11.88, 18.81], [-9.73, -7.92, 19.37], [-8.46, -0.75, 19.49], [-5.52, -13.87, 19.9], [-7.15, -4.71, 20.08], [-5.94, -9.9, 20.32], [-10.26, -1.98, 20.56], [-9.05, -12.63, 20.8], [-10.68, -5.94, 20.98], [-7.74, -8.67, 21.39], [-1.07, 0.0, 21.51], [-9.17, -3.96, 22.07], [-10.44, -11.14, 22.19], [-7.98, -13.86, 22.6], [-6.35, -7.18, 22.78], [-7.56, -1.98, 23.02], [-8.64, -9.9, 23.26], [-9.86, -15.1, 23.5], [-8.22, -5.94, 23.68], [-5.76, -3.22, 24.09], [-7.03, -11.88, 24.21], [-9.73, -7.92, 24.77], [-8.46, -0.75, 24.89], [-5.52, -13.87, 25.3], [-7.15, -4.71, 25.48], [-5.98, -9.87, 25.73], [-10.31, -1.92, 25.93], [-9.1, -12.51, 26.17], [-10.77, -6.09, 26.42], [-7.68, -8.6, 26.91], [-6.56, -15.81, 26.76], [-9.36, -4.06, 27.16], [-10.58, -11.11, 27.62], [-7.9, -13.73, 27.93], [-6.53, -6.93, 28.38], [-7.38, -2.85, 28.22], [-8.59, -10.09, 28.69], [-9.85, -15.06, 28.52], [-9.82, -8.8, 30.35], [-5.72, -3.68, 29.88], [-7.86, -12.03, 30.5], [-8.79, -1.58, 29.7], [-4.62, -12.19, 30.39], [-8.16, -5.68, 31.0], [-10.68, -2.83, 30.38], [-6.04, -15.03, 30.49], [-3.69, -4.25, 6.94], [-2.24, -2.04, 6.74], [-15.85, -15.63, 7.98], [-2.54, -6.46, 7.46], [-11.39, -3.36, 7.94], [-4.23, -7.77, 9.0], [-2.98, -0.87, 8.74], [-10.94, -13.68, 9.11], [-1.92, -4.95, 9.28], [-11.31, -9.89, 9.42], [-4.92, -2.04, 9.72], [-14.35, -12.55, 9.96], [-5.33, -5.83, 10.36], [-13.03, -8.68, 10.63], [-11.88, -15.8, 10.71], [-3.72, -3.95, 11.35], [-5.02, -11.1, 11.33], [-13.4, -13.87, 11.77], [-11.74, -7.17, 12.07], [-2.14, -1.96, 12.22], [-14.04, -9.9, 12.46], [-15.26, -15.1, 12.7], [-2.82, -5.94, 12.88], [-11.16, -3.22, 13.28], [-12.44, -11.88, 13.4], [-4.33, -7.92, 13.97], [-3.06, -0.75, 14.09], [-10.92, -13.87, 14.5], [-1.75, -4.71, 14.68], [-11.34, -9.9, 14.92], [-4.86, -1.98, 15.16], [-14.45, -12.63, 15.4], [-5.28, -5.94, 15.58], [-13.14, -8.67, 15.98], [-6.47, 0.0, 16.11], [-3.77, -3.96, 16.67], [-5.04, -11.14, 16.79], [-13.38, -13.86, 17.2], [-11.75, -7.18, 17.38], [-2.16, -1.98, 17.62], [-14.04, -9.9, 17.86], [-15.26, -15.1, 18.1], [-2.82, -5.94, 18.28], [-11.16, -3.22, 18.69], [-12.44, -11.88, 18.81], [-4.33, -7.92, 19.37], [-3.06, -0.75, 19.49], [-10.92, -13.87, 19.9], [-1.75, -4.71, 20.08], [-11.34, -9.9, 20.32], [-4.86, -1.98, 20.56], [-14.45, -12.63, 20.8], [-5.28, -5.94, 20.98], [-13.14, -8.67, 21.39], [-6.47, 0.0, 21.51], [-3.77, -3.96, 22.07], [-5.04, -11.14, 22.19], [-13.38, -13.86, 22.6], [-11.75, -7.18, 22.78], [-2.16, -1.98, 23.02], [-14.04, -9.9, 23.26], [-15.26, -15.1, 23.5], [-2.82, -5.94, 23.68], [-11.16, -3.22, 24.09], [-12.44, -11.88, 24.21], [-4.33, -7.92, 24.77], [-3.06, -0.75, 24.89], [-10.92, -13.87, 25.3], [-1.75, -4.71, 25.48], [-11.48, -9.78, 25.82], [-4.88, -1.98, 25.95], [-14.46, -12.62, 26.29], [-5.31, -5.99, 26.46], [-13.26, -8.45, 26.89], [-6.5, -0.07, 26.81], [-4.08, -3.92, 27.65], [-5.13, -11.14, 27.66], [-13.34, -14.0, 28.06], [-11.84, -7.07, 28.41], [-2.48, -1.72, 28.29], [-3.37, -9.74, 28.74], [-15.2, -15.54, 28.5], [-4.44, -7.57, 29.73], [-11.88, -3.65, 28.51], [-12.49, -11.75, 29.89], [-3.15, -0.34, 30.27], [-10.26, -13.42, 30.31], [-2.67, -5.34, 29.5], [-5.95, -1.28, 30.52], [-13.44, -14.9, 30.76], [-6.25, -15.18, 43.73], [-9.85, -2.48, 43.25], [-1.12, -3.08, 42.76], [-9.33, -0.38, 42.76], [-8.32, -4.0, 42.76], [-7.61, -14.45, 42.0], [-4.96, -14.32, 42.01], [-0.78, -0.88, 42.0], [-9.85, -2.48, 41.13], [-2.65, -2.48, 40.96], [-15.58, -15.76, 40.24], [-2.1, -0.31, 40.24], [-6.47, -13.56, 40.24], [-11.27, -1.81, 39.48], [-8.56, -1.56, 39.48], [-9.71, -4.08, 39.48], [-2.65, -2.49, 38.68], [-6.25, -15.15, 38.45], [-8.38, -3.08, 37.75], [-11.09, -3.47, 37.75], [-10.08, -0.88, 37.75], [-14.88, -14.49, 37.02], [-1.36, -1.56, 37.0], [-7.9, -13.58, 36.99], [-6.26, -15.15, 36.19], [-9.84, -2.49, 35.98], [-1.17, -3.1, 35.24], [-9.29, -0.31, 35.27], [-8.27, -4.08, 35.23], [-7.68, -14.46, 34.49], [-4.94, -14.26, 34.56], [-0.7, -0.93, 34.57], [-9.78, -2.49, 33.73], [-13.43, -15.11, 33.48], [-15.47, -15.74, 32.74], [-2.1, -0.4, 32.8], [-6.56, -13.5, 32.72], [-11.2, -1.72, 32.22], [-8.39, -1.58, 32.01], [-9.75, -4.05, 32.08], [-11.65, -12.01, 43.73], [-9.85, -15.16, 43.25], [-11.92, -15.75, 42.76], [-9.33, -13.05, 42.76], [-2.92, -0.83, 42.76], [-13.02, -11.28, 42.0], [-10.36, -11.15, 42.01], [-11.58, -13.55, 42.0], [-9.85, -15.16, 41.13], [-13.45, -15.15, 40.96], [-10.18, -12.59, 40.24], [-12.9, -12.99, 40.24], [-11.87, -10.39, 40.24], [-11.27, -14.48, 39.48], [-8.56, -14.24, 39.48], [-4.31, -0.91, 39.48], [-13.45, -15.16, 38.68], [-11.65, -11.98, 38.45], [-8.38, -15.75, 37.75], [-5.69, -0.3, 37.75], [-10.08, -13.55, 37.75], [-9.47, -11.31, 37.0], [-12.16, -14.22, 37.02], [-13.31, -10.41, 36.99], [-11.65, -11.96, 36.19], [-9.83, -15.15, 35.98], [-11.97, -15.74, 35.29], [-9.29, -12.97, 35.25], [-2.87, -0.9, 35.26], [-13.06, -11.27, 34.5], [-10.33, -11.05, 34.53], [-11.52, -13.55, 34.57], [-9.82, -15.14, 33.72], [-8.06, -11.91, 33.41], [-10.14, -12.49, 32.77], [-12.9, -12.99, 32.76], [-11.98, -10.37, 32.59], [-11.22, -14.33, 32.16], [-8.53, -14.35, 31.97], [-4.32, -0.97, 32.13], [-11.65, -5.67, 43.73], [-9.85, -8.82, 43.25], [-11.92, -9.41, 42.76], [-9.33, -6.72, 42.76], [-8.32, -10.34, 42.76], [-2.21, -4.94, 42.0], [-10.36, -4.81, 42.01], [-11.58, -7.21, 42.0], [-9.85, -8.82, 41.13], [-13.45, -8.82, 40.96], [-10.18, -6.25, 40.24], [-12.9, -6.65, 40.24], [-11.87, -4.05, 40.24], [-11.27, -8.14, 39.48], [-8.56, -7.9, 39.48], [-9.71, -10.41, 39.48], [-13.45, -8.83, 38.68], [-11.65, -5.64, 38.45], [-8.38, -9.41, 37.75], [-11.09, -9.81, 37.75], [-10.08, -7.22, 37.75], [-9.47, -4.98, 37.0], [-12.17, -7.89, 36.99], [-2.5, -4.09, 36.99], [-11.66, -5.66, 36.17], [-9.85, -8.81, 35.99], [-11.99, -9.4, 35.22], [-9.28, -6.65, 35.23], [-8.27, -10.36, 35.24], [-2.29, -4.99, 34.47], [-10.37, -4.77, 34.51], [-11.55, -7.26, 34.49], [-9.84, -8.81, 33.76], [-8.07, -5.65, 33.45], [-10.22, -6.2, 32.69], [-12.93, -6.77, 32.6], [-11.94, -4.08, 32.68], [-11.19, -8.13, 32.12], [-8.61, -7.92, 32.06], [-9.79, -10.32, 32.11], [-6.25, -8.84, 43.73], [-4.45, -11.99, 43.25], [-6.52, -12.58, 42.76], [-3.93, -9.89, 42.76], [-13.72, -13.5, 42.76], [-7.61, -8.11, 42.0], [-4.96, -7.98, 42.01], [-6.18, -10.38, 42.0], [-4.45, -11.99, 41.13], [-8.05, -11.98, 40.96], [-4.78, -9.42, 40.24], [-7.5, -9.82, 40.24], [-6.47, -7.22, 40.24], [-5.87, -11.31, 39.48], [-13.96, -11.07, 39.48], [-15.11, -13.58, 39.48], [-8.05, -11.99, 38.68], [-6.25, -8.81, 38.45], [-13.79, -12.58, 37.75], [-5.69, -12.98, 37.75], [-4.67, -10.39, 37.75], [-4.08, -8.14, 36.98], [-6.76, -11.06, 37.0], [-7.9, -7.24, 37.0], [-6.24, -8.81, 36.16], [-4.44, -11.98, 36.01], [-6.59, -12.57, 35.24], [-3.9, -9.81, 35.22], [-13.68, -13.55, 35.27], [-7.65, -8.12, 34.49], [-4.95, -7.93, 34.46], [-6.14, -10.41, 34.51], [-4.45, -11.98, 33.79], [-13.47, -8.85, 33.38], [-4.75, -9.41, 32.61], [-7.47, -9.83, 32.61], [-6.53, -7.2, 32.6], [-5.81, -11.3, 32.15], [-14.03, -11.23, 32.06], [-15.22, -13.56, 32.19], [-6.25, -2.5, 43.73], [-4.45, -5.65, 43.25], [-6.52, -6.25, 42.76], [-3.93, -3.55, 42.76], [-2.92, -7.17, 42.76], [-7.61, -1.77, 42.0], [-4.96, -1.64, 42.01], [-6.18, -4.04, 42.0], [-4.45, -5.65, 41.13], [-8.05, -5.65, 40.96], [-4.78, -3.08, 40.24], [-7.5, -3.48, 40.24], [-6.47, -0.88, 40.24], [-5.87, -4.97, 39.48], [-3.16, -4.73, 39.48], [-4.31, -7.25, 39.48], [-8.05, -5.66, 38.68], [-6.25, -2.48, 38.45], [-2.98, -6.25, 37.75], [-5.69, -6.64, 37.75], [-4.67, -4.05, 37.75], [-4.08, -1.82, 37.0], [-6.76, -4.73, 36.98], [-7.89, -0.91, 37.0], [-6.24, -2.5, 36.16], [-4.45, -5.65, 35.92], [-6.57, -6.24, 35.21], [-3.9, -3.5, 35.23], [-2.9, -7.22, 35.2], [-7.66, -1.79, 34.5], [-4.93, -1.57, 34.5], [-6.1, -4.08, 34.45], [-4.47, -5.67, 33.58], [-2.62, -2.52, 33.47], [-4.62, -3.16, 32.68], [-7.5, -3.51, 32.69], [-6.45, -0.74, 32.86], [-5.94, -4.88, 31.9], [-3.07, -4.92, 31.93], [-4.44, -7.31, 31.98]], "largest_force_eV_per_A": 0.033}, "notes_on_the_results": {"warnings": ["MgAs₄'s bare levels, and so the dipole, are those of its partly filled plane, and may be far from a real surface's. So may the line-up, where the crystals hardly bond.", "The joined cell has rearranged, moving an atom of As in MgAs₄ by 3.5 Å, and another search could end elsewhere.", "The crystals have begun to react or mix, and the values include that. These atoms have lost at least half of their shortest bonds to their own crystal, and are bonded to the other: 1 As of MgAs₄ (from Mg to Co) and 1 As of MgAs₄ (from As to Co)."]}, "run_times": ["structure search with the learned potential PET-MAD and D3 (380 atoms): 3,120 s on 16 vCPUs (AMD EPYC).", "r²SCAN+rVV10 potentials and edges of a bulk crystal in our DFT code (20 atoms): 9 s on 16 vCPUs (AMD EPYC).", "HSE06 band edges of a bulk crystal in our DFT code (20 atoms): 27 s on 16 vCPUs (AMD EPYC).", "r²SCAN+rVV10 relaxation of a slab in our DFT code, 3 runs (380 atoms): 1,453 to 3,080 s each on 60 vCPUs (AMD EPYC).", "r²SCAN+rVV10 single point of a slab in our DFT code, 3 runs (380 atoms): 640 to 841 s each on 60 vCPUs (AMD EPYC, Intel Xeon).", "r²SCAN+rVV10 relaxation of a slab in our DFT code, 4 runs (180 to 200 atoms): 388 to 1,473 s each on 16 vCPUs (AMD EPYC, Intel Xeon).", "r²SCAN+rVV10 single point of a slab in our DFT code, 4 runs (180 to 200 atoms): 164 to 427 s each on 16 vCPUs (AMD EPYC, Intel Xeon).", "r²SCAN+rVV10 relaxation of a slab in our DFT code, with no result as it stopped with an error, 6 runs: 729 to 1,908 s each on 16 vCPUs (Intel Xeon)."]}